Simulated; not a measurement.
{"property": "how strain changes a point defect's energies", "host": "zinc-blende BAs", "formula": "BAs", "defect": "Be on a site of B paired with a vacancy of As", "symbol": "Be_B–v_As", "method": "Plane-wave PAW DFT, in a supercell of 256 sites with one k-point away from Γ, Gaussian smearing of 0.01 eV and no symmetry, at 0 K and without vibrations, dispersion or spin–orbit coupling. Each charge starts from its own lowest site, structure and spin, which a search of many sites, rebonded shapes and random moves had found in r²SCAN and HSE06, without strain and with an older build. Other low shapes or spins were tried again here, and any that came lower was taken. HSE06 relaxed the atoms to 0.005 eV/Å without strain, and to 0.01 at each strain of the series. DD-r²SCAN and r²SCAN each moved the atoms again, without strain. Each method has its own lattice and elastic constants, and its cutoff's middle is 390 eV in HSE06, 450 eV in DD-r²SCAN and 450 eV in r²SCAN. DD-r²SCAN is a dielectric-dependent global hybrid on r²SCAN, whose 10.7% of exact exchange is the inverse of r²SCAN's optical permittivity. G₀W₀ gives only the slope of the host's gap, on r²SCAN's orbitals and lattice and among 6×6×6 k-points. Each relaxed cell was searched for lower electronic states. A strained one starts from the unstrained structure and magnetic order, so another form may come lower under strain. Dipoles come from the stress less the perfect supercell's, averaged over the defect's own symmetry.", "known_error": "Against measurements, and as a share of their mean size, HSE06 missed the volumes of 12 dopants in Si, Ge, GaAs and diamond by 20% on average, the pressure shifts of 16 levels in Si, Ge, GaAs and InP by 19%, and the traceless dipoles of 6 defects in Si and diamond by 26%, with every clear sign right. Most of those levels' shifts are largely the band's own. No other host was checked, and so no oxide or nitride.", "definitions": "Strain and stress are positive in tension. The conventional cell's a lies along x and its b in the plane of x and y, and tensors are listed as xx, yy, zz, yz, xz and xy. The elastic dipole is minus the formation energy's slope in the strain, with the atoms' chemical potentials fixed. The relaxation volume is that energy's slope in the pressure, where 1 Å³ is 6.24 meV/GPa. It's the crystal's change of volume at a fixed number of sites. An atom's listed neighbours are only its nearest, and may leave out bonds that are over about a tenth longer. So these volumes and the series leave out the new site that a vacancy's atom may take elsewhere, which its formation volume and enthalpy would include. Under biaxial strain the crystal is a film on the named plane with a free face, and under uniaxial stress a bar along the named direction with free sides, both by linear elasticity. Slopes are for the printed orientation under each equivalent plane or direction. The series takes at each sign the one that lowers the energy most, as if the defect could turn.", "notes": ["By the search it can also take the charge -1, at which it wasn't strained."], "host_crystal": {"space_group": "F-43m", "a_b_c_Å": {"HSE06": [4.771, 4.771, 4.771], "DD-r²SCAN": [4.773, 4.773, 4.773], "r²SCAN": [4.785, 4.785, 4.785]}, "volume_per_atom_Å3": {"HSE06": 13.58, "DD-r²SCAN": 13.6, "r²SCAN": 13.69}, "bulk_modulus_GPa": {"HSE06": 146, "DD-r²SCAN": 145, "r²SCAN": 140}, "elastic_constants_in_HSE06_GPa": {"C11": 296, "C12": 71, "C44": 160}, "band_gap_eV": {"HSE06": 1.82, "DD-r²SCAN": 1.87, "r²SCAN": 1.38}, "gap_under_pressure_meV_per_GPa": {"HSE06": -6.7, "DD-r²SCAN": -6.5, "r²SCAN": -7.0, "G₀W₀": -5.5}}, "states": [{"charge": 0, "net_spin_μB": 0, "structure_in_HSE06": {"point_group_within_0.04_Å": "3m", "in_words": "One Be has 3 As at 2.19 Å, and lies 0.30 Å from a site of B, which in the perfect crystal has 4 neighbours at a mean 2.07 Å. A site of As, which in the perfect crystal has 4 neighbours at a mean 2.07 Å, is empty, with 1 Be at 1.77 Å and 3 B at 2.14 Å from its middle.", "nearest_atoms_Å": ["Be 0.51 0.51 -0.51", "B 0.74 -1.74 1.74", "B -1.74 -1.74 -0.74", "B -1.74 0.74 1.74", "As 1.86 1.86 0.56", "As 1.86 -0.56 -1.86", "As -0.56 1.86 -1.86"]}, "Bader_charges_and_volumes_in_HSE06": "Be +1.43 e and 4.6 Å³; the perfect host's As -0.20 e and 18.5 Å³; the perfect host's B +0.20 e and 8.7 Å³", "elastic_dipole_eV": {"HSE06": [-2.1, -2.1, -2.1, 2.5, 2.5, -2.5], "DD-r²SCAN": [-1.8, -1.8, -1.8, 2.5, 2.5, -2.5], "r²SCAN": [-1.8, -1.8, -1.8, 2.5, 2.5, -2.5]}, "relaxation_volume_Å3": {"HSE06": -2.4, "DD-r²SCAN": -2.0, "r²SCAN": -2.0}, "slopes_of_the_formation_energy": {"meV_per_%_of_biaxial_strain": {"(0 0 1), (0 1 0), (1 0 0)": {"HSE06": 33, "DD-r²SCAN": 27, "r²SCAN": 27}}, "meV_per_%_of_strain_under_uniaxial_stress": {"[1 1 0], [1 0 -1], [0 1 -1]": {"HSE06": 41, "DD-r²SCAN": 39, "r²SCAN": 39}, "[1 -1 0], [0 1 1], [1 0 1]": {"HSE06": -9, "DD-r²SCAN": -12, "r²SCAN": -12}}}}], "agreement_of_the_methods": "Each of the defect's volumes and slopes has 3 methods. Of the 4 that aren't close to zero, they agree on every sign, and their range is a median 16% of the largest size.", "series_in_HSE06": {"hydrostatic_pressure": {"volume_change_%": [-1.5, 0.0, 1.5], "pressure_GPa": [2.26, 0.0, -2.11], "band_gap_eV": [1.804, 1.819, 1.834], "charge_0": {"change_in_formation_energy_meV": [-45, 0, 21], "mean_distance_from_Be_to_its_3_nearest_As_Å": [2.189, 2.185, 2.182], "mean_distance_from_an_empty_site_of_As_to_its_neighbours_Å": [1.995, 2.046, 2.094]}}, "biaxial_strain_on_(0 0 1)_unless_another_is_named": {"strain_%": [-2.0, -1.0, 0.0, 1.0, 2.0], "stress_GPa": [-7.17, -3.45, 0.0, 3.2, 6.18], "volume_change_per_unit_strain": 1.52, "band_gap_eV": [1.547, 1.685, 1.819, 1.603, 1.396], "charge_0": {"change_in_formation_energy_meV": [-162, -56, 0, 11, -17], "mean_distance_from_Be_to_its_3_nearest_As_Å": [2.199, 2.19, 2.185, 2.182, 2.18], "mean_distance_from_an_empty_site_of_As_to_its_neighbours_Å": [1.939, 1.994, 2.046, 2.095, 2.143]}}, "uniaxial_stress_along_[1 1 0]_unless_another_is_named": {"strain_%": [-1.0, 0.0, 1.0], "stress_GPa": [-3.36, 0.0, 3.17], "volume_change_per_unit_strain": 0.75, "band_gap_eV": [1.709, 1.819, 1.705], "charge_0": {"direction": ["[1 1 0]", null, "[1 -1 0]"], "change_in_formation_energy_meV": [-53, 0, -20], "mean_distance_from_Be_to_its_3_nearest_As_Å": [2.195, 2.185, 2.189], "mean_distance_from_an_empty_site_of_As_to_its_neighbours_Å": [2.018, 2.046, 2.068]}}}, "run_times": ["r²SCAN relaxation and search for lower states of the perfect supercell, in the DFT code (256 atoms): 276 s on 16 vCPUs (AMD EPYC).", "r²SCAN relaxation, in the DFT code, 2 runs (255 atoms): 206 to 256 s each on 8 vCPUs (AMD EPYC 9755).", "HSE06 relaxation and search for lower states of the perfect supercell, in the DFT code (256 atoms): 41 s on one H200.", "HSE06 relaxation and search for lower states, in the DFT code (255 atoms): 51 s on one H100.", "HSE06 relaxations and searches for lower states under strain of the perfect supercell, in the DFT code, 4 runs (256 atoms): 72 to 138 s each on one H200.", "HSE06 relaxations and searches for lower states under strain, in the DFT code (255 atoms): 364 s on one H100.", "DD-r²SCAN relaxation and search for lower states of the perfect supercell, in the DFT code (256 atoms): 54 s on one H200.", "DD-r²SCAN relaxation and search for lower states, in the DFT code (255 atoms): 105 s on one H100.", "r²SCAN relaxation and search for lower states, in the DFT code (255 atoms): 776 s on 16 vCPUs (AMD EPYC 9755)."]}